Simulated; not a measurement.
{"series": "Pairs of N on a site of O with a defect on a site of Hf in polar Hf0.5Zr0.5O2 with its cations ordered, at the charge +2", "what_changes": "the partner", "about": "These values are gathered from the members' own records, and the series may have further members that aren't given here. A pair of members is compared in the methods that have both. The methods disagree on it if two put it in opposite orders, each by more than any stated margin, and it's otherwise too close to tell if one is within that margin. Signs are counted likewise. A percentage is null where the mean size is within the margin. Agreement between methods doesn't show that they're right.", "quantities": [{"quantity": "the relaxation volume with the Fermi level tied to the conduction band's edge, in Å³", "methods_and_checks": ["Plane-wave PAW DFT, from supercells' stresses, with each method on its own lattice. Against measurements, and as a share of their mean size, HSE06 missed the volumes of 12 dopants in Si, Ge, GaAs and diamond by 20% on average, the pressure shifts of 16 levels in Si, Ge, GaAs and InP by 19%, and the traceless dipoles of 6 defects in Si and diamond by 26%, with every clear sign right. Most of those levels' shifts are largely the band's own. No other host was checked, and so no oxide or nitride."], "members": [{"member": "Ga on a site of Hf", "HSE06": 7.0, "DD-r²SCAN": 6.9, "r²SCAN": 7.3}, {"member": "La on a site of Hf", "HSE06": 21.0, "DD-r²SCAN": 21.4, "r²SCAN": 21.7}, {"member": "Mg on a site of Hf", "HSE06": 7.3, "DD-r²SCAN": 7.6, "r²SCAN": 7.8}, {"member": "Sc on a site of Hf", "HSE06": 7.4, "DD-r²SCAN": 8.0, "r²SCAN": 8.2}, {"member": "Si on a site of Hf", "HSE06": 6.3, "DD-r²SCAN": 6.5, "r²SCAN": 6.6}, {"member": "Sr on a site of Hf", "HSE06": 21.8, "DD-r²SCAN": 21.6, "r²SCAN": 22.1}, {"member": "Y on a site of Hf", "HSE06": 15.5, "DD-r²SCAN": 16.0, "r²SCAN": 16.4}], "agreement": {"margin": 0.7, "all methods": {"on_each_member's_sign": {"agree": 7, "disagree": 0}, "on_each_pair's_order": {"agree": 16, "disagree": 0, "too_close_to_tell": 5}}, "DD-r²SCAN against HSE06": {"on_each_member's_sign": {"agree": 7, "disagree": 0}, "on_each_pair's_order": {"agree": 16, "disagree": 0, "too_close_to_tell": 5}, "mean_difference": 0.243, "mean_absolute_difference_as_percent_of_the_mean_size": 2.7, "mean_absolute_difference_in_changes_between_members_as_percent_of_their_mean_size": 4.6}, "r²SCAN against HSE06": {"on_each_member's_sign": {"agree": 7, "disagree": 0}, "on_each_pair's_order": {"agree": 16, "disagree": 0, "too_close_to_tell": 5}, "mean_difference": 0.543, "mean_absolute_difference_as_percent_of_the_mean_size": 4.4, "mean_absolute_difference_in_changes_between_members_as_percent_of_their_mean_size": 3.9}}}]}